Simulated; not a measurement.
{"property": "binding of a point defect to a dislocation", "host": "Mo", "host_structure": "bcc", "dislocation": "1/2⟨111⟩ screw dislocation", "burgers_vector": "1/2⟨111⟩, 2.71 Å long", "line": "⟨111⟩", "defect": "interstitial He", "series": ["Interstitials at the 1/2⟨111⟩ screw dislocation in Mo, by defect", "Interstitial He at the dislocations of Mo, by dislocation", "Interstitial He at the 1/2⟨111⟩ screw dislocation in bcc elements, by host"], "definition": "The defect's energy in the perfect crystal less that at its best place found at the core, each over the same cell without it, so that a positive value means attraction. The defect is defined by the atoms added and removed, and may take any shape.", "cell": "A periodic cell of 693 atoms, 8.1 Å long along the line, has two straight dislocations of opposite sign. Each lies 24 Å from the nearest other, and the cell was strained to cancel its mean normal stresses across the line, which leaves shear stresses of up to 0.2 GPa. One dislocation takes the defect.", "method": "Plane-wave PAW DFT in our DFT code, at 0 K, with no vibrations or spin–orbit coupling. Every run has a cutoff of 330 eV (the middle of its fade, and below the program's default for many elements) and Gaussian smearing of 0.25 eV. PBEsol relaxed the structures, at its own lattice. The values in r²SCAN and RPBE are single points on those, scaled to each one's own volume. Each supercell's energy follows our DFT code's search for lower electronic states, magnetic ones included. The reference is a perfect supercell of 216 atoms with the same length along the line. Forces are under 0.02 eV/Å, with the atoms over 11 Å across the line from the defect held, on a 1×1×2 k-mesh that is shifted by a quarter step. Half-shifted meshes of 2×2×6 and 3×3×8 in the two cells, run from the same moments with no new search, change PBEsol's binding by -0.02 eV, which is added to each method's value. They also decide between places within 0.08 eV.", "search": "At the core the learned potential PET-MAD made 82 relaxations, from unlike hollows and other places and from random leaps. DFT relaxed 4 structures: the lowest of those. The perfect crystal was searched likewise, with 3 in DFT.", "known_errors": "This kind of calculation narrowly missed its check against measurements. r²SCAN gave 9 of 13 bindings within a factor of 1.5 (median error 18%), while H in Al, N in Fe, O in Ta and Ag in Al were 36 to 70% too weak. Differences between like cases had 13 of 16 signs right, but a median error of 53%, where 50% was allowed. That covers only the hosts Al, Fe, Ni, Cu, Ag, Ta and W. In a test with embedded-atom potentials, this cell bound a vacancy 0% more strongly in W and 6% more strongly in Fe than a cell over twice as wide. In 5 DFT repeats, a line at least half as long again changed the binding by 0.015 eV (3%) on average. In 11 random cases, a search twice as wide and from another seed changed none by over 0.03 eV (3%). On nine bindings in Al, Cu, Mo and W, eight of them in smaller cells, r²SCAN in VASP differed by 0.012 eV (2%) on average, and by at most 0.035 eV (9%). On 27 in Al, Nb and Ta it differed by 0.029 eV (4%) on average, and most for Fe, whose moments differed too: by 0.12 eV (14%) in Ta, and by 0.23 eV in Nb, where our DFT code found no binding. In 58 tests of r²SCAN, PBEsol and RPBE on small cells, these settings gave forces within 0.5% of those at 600 eV with the default cores.", "binding_energy_eV": {"PBEsol": 1.16, "r²SCAN": 1.16, "RPBE": 1.16}, "agreement": "All find attraction. They span 0.00 eV, or 0% of their mean size.", "structures_in_PBEsol": {"about": "Of the main states. Atoms are given in Å from the guest, with z along the line, and at the core y normal to {110}. The crystal's nearest neighbours are 2.71 Å apart. An interstitial's clean site is the six nearest atoms of the clean cell. A Löwdin charge depends on its basis, and suits only a comparison of the two places.", "clean_core": {"atoms_unlike_the_crystal's_by_common_neighbour_analysis_in_2.71_ang_of_line": {"other": 3}}, "at_the_core": {"ang_from_the_core's_middle": 0.7, "clean_site's_Voronoi_volume_percent_over_the_crystal's": 2.8, "nearest_atoms": "4 Mo at 1.84–2.20 Å", "host_atoms_that_moved_over_0.3_bonds": 0, "Lowdin_charge_e": 0.21, "moment_added_to_the_cell_muB": 0.0, "atoms": ["He 0.00 0.00 0.00", "Mo 0.90 -0.28 1.58", "Mo 0.72 -0.60 -1.59", "Mo -2.06 -0.36 -0.62", "Mo -0.70 1.99 0.61", "Mo -1.91 -0.37 2.15", "Mo -0.62 1.87 -2.15", "Mo -0.67 -2.69 -0.98", "Mo 2.01 1.95 0.96", "Mo -0.60 -2.59 1.74", "Mo 1.96 1.85 -1.77", "Mo 1.98 -2.60 0.28", "Mo 3.26 -0.37 -0.30", "Mo -3.22 1.88 0.00", "Mo -1.96 -0.38 -3.28", "Mo -0.63 1.92 3.27"]}, "in_the_perfect_crystal": {"nearest_atoms": "4 Mo at 1.90–1.93 Å", "host_atoms_that_moved_over_0.3_bonds": 0, "Lowdin_charge_e": 0.23, "moment_added_to_the_cell_muB": 0.0, "atoms": ["He 0.00 0.00 0.00", "Mo 1.72 -0.60 -0.51", "Mo 0.31 1.83 0.48", "Mo -1.09 -0.60 1.47", "Mo -1.09 -0.59 -1.48", "Mo 1.57 -0.54 2.26", "Mo 0.28 -2.78 0.44", "Mo 0.29 1.68 -2.28", "Mo -2.29 1.68 -0.46", "Mo 2.85 1.67 1.35", "Mo 2.85 1.68 -1.36", "Mo 1.56 -0.55 -3.18", "Mo 0.28 1.67 3.16", "Mo 0.29 -2.77 -2.27", "Mo -2.28 -2.77 -0.45", "Mo -2.28 1.68 2.25", "Mo -3.57 -0.55 0.44"]}}, "run_times": ["PBEsol relaxation of the host alone in the dipole's cell, with a search for lower electronic states, in our DFT code (693 atoms): 229 s on one H100.", "a search of a defect's sites and shapes, with the learned potential PET-MAD, 2 runs (216 to 693 atoms): 304 to 412 s each on 16 vCPUs (AMD EPYC).", "PBEsol relaxation of the defect in the dipole's cell, with a search for lower electronic states, in our DFT code (694 atoms): 223 s on one H100.", "PBEsol relaxation of the defect in the dipole's cell, with a search for lower electronic states, in our DFT code, 3 runs (694 atoms): 215 to 221 s each on one H200.", "PBEsol single point of the host alone in the dipole's cell, on a finer mesh, in our DFT code (693 atoms): 78 s on one H200.", "PBEsol single point of the defect in the dipole's cell, on a finer mesh, in our DFT code (694 atoms): 82 s on one H200.", "r²SCAN single point of the defect in the dipole's cell, with a search for lower electronic states, in our DFT code (694 atoms): 329 s on one H200.", "r²SCAN single point of the host alone in the dipole's cell, with a search for lower electronic states, in our DFT code (693 atoms): 332 s on one H200.", "RPBE single point of the defect in the dipole's cell, with a search for lower electronic states, in our DFT code (694 atoms): 189 s on one H100.", "RPBE single point of the host alone in the dipole's cell, with a search for lower electronic states, in our DFT code (693 atoms): 180 s on one H200.", "PBEsol relaxation of the host alone in the perfect supercell, with a search for lower electronic states, in our DFT code (216 atoms): 694 s on 16 vCPUs (AMD EPYC).", "PBEsol relaxation of the defect in the perfect supercell, with a search for lower electronic states, in our DFT code, 3 runs (217 atoms): 735 to 964 s each on 16 vCPUs (AMD EPYC).", "PBEsol single point of the host alone in the perfect supercell, on a finer mesh, in our DFT code (216 atoms): 24 s on one H100.", "PBEsol single point of the defect in the perfect supercell, on a finer mesh, in our DFT code (217 atoms): 26 s on one H200.", "r²SCAN single point of the defect in the perfect supercell, with a search for lower electronic states, in our DFT code (217 atoms): 1,552 s on 16 vCPUs (AMD EPYC).", "r²SCAN single point of the host alone in the perfect supercell, with a search for lower electronic states, in our DFT code (216 atoms): 1,395 s on 16 vCPUs (AMD EPYC).", "RPBE single point of the defect in the perfect supercell, with a search for lower electronic states, in our DFT code (217 atoms): 708 s on 16 vCPUs (AMD EPYC).", "RPBE single point of the host alone in the perfect supercell, with a search for lower electronic states, in our DFT code (216 atoms): 748 s on 16 vCPUs (AMD EPYC)."]}